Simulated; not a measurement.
{"film": "amorphous In–Ga oxide (In:Ga = 1:1)", "defect": "an oxygen vacancy", "series": "Oxygen vacancies in amorphous In–Ga oxide (In:Ga = 1:1), from site to site", "method": "Plane-wave PAW DFT in our DFT code, at the one k-point (¼, ¼, ¼) and at the film's own fixed lattice. r²SCAN found the structures, with the middle of a smooth cutoff at 330 eV in the searches and then at 540 eV. HSE06, DD-PBE0 and HISS are single points at those structures, at 510 eV. DD-PBE0 has 1/ε∞ = 0.275 of exact exchange, by the film's calculated ε∞, and HISS is a double range-separated hybrid. An even number of electrons was relaxed without spin, and then tested for a lower magnetic state in r²SCAN, but in the hybrids only at saddles with a narrow gap. \"HSE06, relaxed\" is no single point, but has each structure converged again in HSE06. At each charge DFT relaxed starting structures about the site, and for a full shell that stayed there a learned potential proposed more. The lowest form at the site was taken, which needn't be the lowest in the cell. Where hops were searched, it then settled, step by step, into any lower minimum that it reaches with its electrons kept, either over less than 0.2 eV or, if that minimum is no hop away, by a way no higher than its lowest hop. Values are for the settled form unless they say otherwise. A vacancy lies at that O site of the perfect film which is left over when all O are matched to those by the least movement, so it can move while trapped electrons stay on some of the same metals. An ionised one often settles at another site, and its main level then includes that move. Annealing, which wasn't done, would let an ionised one find lower sites and the glass close up further about it, and so raise its levels. A hop moves an O or H by over 1.5 Å to another site, or changes what an H is bonded to. It keeps any trapped electrons at every minimum and saddle on its way, and in r²SCAN has a barrier back of at least 0.15 eV. Its barrier is r²SCAN's highest saddle over the start, with no zero-point energy or correction for images. Where it has several, those within 0.1 eV of that one were tested too, and some lower ones, as where its prefactor is large. Its rate adds the waiting time over any of them that lengthens the wait by a quarter or more in some method. An untested one may still be the slowest. A rate is along that one way, and counts no time in any minimum but the start. A hop's end may fall further. A single hop may be undone, so these aren't the activation energies of diffusion. Climbing-image nudged elastic bands (NEBs) ran towards the likeliest neighbouring minima. A saddle was sought at each hump, and any that converged was relaxed down both sides, until saddles, or NEBs with no hump, joined the two ends, or a few rounds had run. The lowest hops found are given, with each sort of end in turn. Rates are from harmonic transition-state theory with quantum modes and no thermal expansion, times Skodje and Truhlar's tunnelling factor for a parabolic barrier. A prefactor is one saddle's rate divided by exp(−barrier/kT), so it includes the zero-point energy, which the barrier leaves out. Every method's rate has r²SCAN's prefactor, in which any other mode within 15 cm⁻¹ of zero counts as 15. The modes are the whole cell's, at the lower cutoff. Structures and charges are r²SCAN's. In, Ga and Zn count as bonded to O within 2.65, 2.35 and 2.5 Å, and to H within 2.45, 2.2 and 2.25. A bond to O is broken or made if it passes that by 0.15 Å on both sides. Coordinates are in Å from the O, the vacant site, the H or the middle of two H.", "film's_making": "The film is modelled by 8 cubic, periodic and stoichiometric cells of 180 atoms, with no surface and no hydrogen of their own. A learned potential cooled each from a melt, at 10 K/ps from 1,900 to 700 K, at no pressure. r²SCAN relaxed the cells to zero pressure, though a cube keeps a shear stress of about 1 GPa, and aged them: it put a vacancy (neutral, and +2) or a proton at each O, or a hydride beside each metal atom, relaxed, undid that and relaxed again, and kept any form that was over 0.04 eV lower with no O–O or metal–metal bond. A wider search can still find lower ones. A sputtered or ALD film isn't made so, and its structure may differ.", "known_errors": "At 34 sites r²SCAN's search was repeated with twice the effort and another seed. Of their 50 lowest barriers, 37 stayed within 0.05 eV. The rest moved by a median of 24%, and three several-fold, mostly as the defect began in another form. At the full cutoff and with opposite finite differences, 12 hops' r²SCAN prefactors moved by 0.08 of a decade (root mean square; 20%), but the harmonic approximation itself wasn't tested. Converged again in cells eight times as large, in r²SCAN at the lower cutoff, 61 barriers moved by 0.10 eV (root mean square; 12% of their mean), and most where the defect rearranges the film widely. Nine more had saddles whose filled level lay over r²SCAN's conduction edge or within 0.3 eV of it, and at least four of those ionised. Even with their electrons kept at the defect, the nine fell by 25% on average (17% in HSE06 at those structures), and two by over 75%. At the same structures, 31 r²SCAN barriers differed in VASP by 0.05 eV (root mean square; 6%). Against the RPA at the same structures, 36 barriers of defects with H were on average 12% lower in r²SCAN, and 7 to 8% in HSE06 and DD-PBE0, while HISS's scattered by 12%. For 24 of bare vacancies, the root mean square difference was 5% in HSE06 and DD-PBE0, 10% in r²SCAN and 14% in HISS. ", "lab_check": "We found no measured barrier or rate that is known to be this defect's, so these values are unchecked. Models of films' anneals and transistors' drift that were built on like calculations have missed their tests against measurements.", "cell": {"atoms": "In36 Ga36 O108", "side_Å": 13.14, "film's_density_g/cm³": 6.02}, "site": "cell 1, site 163 (Ga3), an O that was chosen at random, apart from its cell's others", "charges": [{"charge": "+2", "start": {"vacant_O_site_in_the_perfect_film,_which_isn't_the_chosen_one": {"its_metals_(and_how_many_O_each_has)": "Ga at 1.83 Å (4 O), Ga at 1.86 Å (4 O), In at 2.13 Å (5 O)", "Bader_charge_e": -1.32, "electron's_potential_energy_over_the_mean_at_O_eV": -0.22}}, "search": "19 relaxations at neighbouring places, 84 NEBs and 101 saddles, after pooling with another search in this cell", "hops": [{"hop": "the vacancy moves", "saddles_on_the_way": 2, "film's_change": {"furthest_move": "O by 2.24 Å", "move_over_0.5_Å": "5 O, 1 In and 1 Ga", "bonds_broken": "2 In–O and 2 Ga–O", "bonds_made": "2 In–O and 1 Ga–O"}, "saddle": {"its_unstable_mode_moves_most": "O", "moving_O's_metals": "Ga at 1.77 Å (4 O), In at 1.99 Å (6 O)", "atoms_within_3.5_Å_of_the_moving_O_xyz": "O 0.00 0.00 0.00; Ga 0.27 1.43 -1.00; In -1.84 -0.38 0.64; O 2.15 1.23 -0.90; O 1.72 -1.71 -1.12; Ga 2.68 -0.44 -0.28; O -0.48 -0.37 2.82; O -2.71 0.22 -1.17; O -1.25 -2.56 0.82; O -0.24 1.14 -2.77; O -2.18 1.70 1.46; O 2.62 -0.84 1.48; In 0.47 -3.11 -0.21; O -0.41 3.13 -0.58; Ga -1.84 0.14 -2.80", "imaginary_wavenumber_cm⁻¹": 62}, "end": {"metals_about_the_emptied_site": "InGa2"}, "end_over_the_start_eV": {"r²SCAN": 0.51, "HSE06": 0.35, "DD-PBE0": 0.31, "HISS": 0.02, "HSE06, relaxed": 0.4}, "barrier_eV": {"r²SCAN": 0.72, "HSE06": 0.47, "DD-PBE0": 0.42, "HISS": 0.06, "HSE06, relaxed": 0.53}, "barrier's_range_across_methods": {"eV": 0.66, "percent_of_their_mean": 149}, "zero-point_change_eV": 0.09, "other_saddles_that_slow_it": [{"over_r²SCAN's_highest_eV": {"r²SCAN": -0.48, "HSE06": -0.19, "DD-PBE0": -0.12, "HISS": 0.27}, "imaginary_wavenumber_cm⁻¹": 72, "zero-point_change_eV": -0.03, "prefactor_THz": {"100 °C": 5.4, "250 °C": 4.9, "400 °C": 4.7}}], "rates": {"100 °C": {"prefactor_THz": 0.3, "log10_of_the_rate_per_second": {"r²SCAN": 1.8, "HSE06": 5.1, "DD-PBE0": 5.9, "HISS": 8.2, "HSE06, relaxed": 4.4}, "range_in_decades": 6.4}, "250 °C": {"prefactor_THz": 0.49, "log10_of_the_rate_per_second": {"r²SCAN": 4.8, "HSE06": 7.1, "DD-PBE0": 7.7, "HISS": 9.4, "HSE06, relaxed": 6.6}, "range_in_decades": 4.7}, "400 °C": {"prefactor_THz": 0.62, "log10_of_the_rate_per_second": {"r²SCAN": 6.4, "HSE06": 8.3, "DD-PBE0": 8.7, "HISS": 10.1, "HSE06, relaxed": 7.9}, "range_in_decades": 3.7}}, "notes": ["Its rates count the other saddle given too, while the barrier and the prefactor beside them are those of r²SCAN's highest alone. A height over it is from single points at both saddles, as the search left them, with spin tested only at a narrow gap. Relaxed HSE06 takes HSE06's."]}, {"hop": "the vacancy moves", "saddles_on_the_way": 3, "film's_change": {"furthest_move": "O by 1.74 Å", "move_over_0.5_Å": "8 O, 3 Ga and 3 In", "bonds_broken": "6 In–O and 2 Ga–O", "bonds_made": "5 In–O and 3 Ga–O"}, "saddle": {"its_unstable_mode_moves_most": "O", "moving_O's_metals": "Ga at 1.78 Å (4 O), In at 1.98 Å (5 O)", "atoms_within_3.5_Å_of_the_moving_O_xyz": "O 0.00 0.00 0.00; Ga 0.45 -0.51 -1.64; In 1.31 0.35 1.45; O -0.20 0.95 -2.68; O -0.83 -1.66 -2.21; O 0.42 -1.34 2.67; O 0.73 2.29 1.87; O -2.69 -0.68 1.37; O 2.23 -0.86 -1.99; Ga -0.14 3.19 0.52; In 0.20 -3.12 1.44; O 3.13 1.39 0.44", "imaginary_wavenumber_cm⁻¹": 85}, "end": {"metals_about_the_emptied_site": "In2Ga"}, "end_over_the_start_eV": {"r²SCAN": 0.65, "HSE06": 0.72, "DD-PBE0": 0.74, "HISS": 0.85, "HSE06, relaxed": 0.78}, "barrier_eV": {"r²SCAN": 0.96, "HSE06": 0.96, "DD-PBE0": 0.97, "HISS": 1.01, "HSE06, relaxed": 1.02}, "barrier's_range_across_methods": {"eV": 0.06, "percent_of_their_mean": 6}, "zero-point_change_eV": -0.01, "rates": {"100 °C": {"prefactor_THz": 1.3, "log10_of_the_rate_per_second": {"r²SCAN": -0.9, "HSE06": -0.8, "DD-PBE0": -1.0, "HISS": -1.5, "HSE06, relaxed": -1.6}, "range_in_decades": 0.7}, "250 °C": {"prefactor_THz": 1.3, "log10_of_the_rate_per_second": {"r²SCAN": 2.9, "HSE06": 2.9, "DD-PBE0": 2.7, "HISS": 2.4, "HSE06, relaxed": 2.3}, "range_in_decades": 0.5}, "400 °C": {"prefactor_THz": 1.3, "log10_of_the_rate_per_second": {"r²SCAN": 4.9, "HSE06": 4.9, "DD-PBE0": 4.8, "HISS": 4.5, "HSE06, relaxed": 4.5}, "range_in_decades": 0.4}}}, {"hop": "the vacancy moves", "saddles_on_the_way": 3, "film's_change": {"furthest_move": "O by 2.46 Å", "move_over_0.5_Å": "6 O, 4 In and 2 Ga", "bonds_broken": "7 In–O and 4 Ga–O", "bonds_made": "5 In–O and 5 Ga–O"}, "saddle": {"its_unstable_mode_moves_most": "O", "moving_O's_metals": "Ga at 1.87 Å (4 O), In at 2.14 Å (5 O), Ga at 2.29 Å (5 O)", "atoms_within_3.5_Å_of_the_moving_O_xyz": "O 0.00 0.00 0.00; Ga -0.44 -1.55 -0.94; In 0.05 -0.99 1.90; Ga -0.91 1.89 0.93; O -0.77 -2.47 0.69; O -0.37 0.97 2.48; O -0.43 2.63 -0.69; O 1.30 -1.93 -1.51; Ga -0.26 1.72 -2.27; O -1.27 0.18 -2.60; In 2.75 -0.57 -0.87; O 1.50 1.19 -2.49; O 1.84 2.53 1.40", "imaginary_wavenumber_cm⁻¹": 111}, "end": {"metals_about_the_emptied_site": "In2Ga"}, "end_over_the_start_eV": {"r²SCAN": 1.07, "HSE06": 1.05, "DD-PBE0": 1.06, "HISS": 1.07, "HSE06, relaxed": 1.05}, "barrier_eV": {"r²SCAN": 1.35, "HSE06": 1.42, "DD-PBE0": 1.47, "HISS": 1.64, "HSE06, relaxed": 1.43}, "barrier's_range_across_methods": {"eV": 0.29, "percent_of_their_mean": 20}, "zero-point_change_eV": -0.07, "rates": {"100 °C": {"prefactor_THz": 160.0, "log10_of_the_rate_per_second": {"r²SCAN": -4.0, "HSE06": -5.0, "DD-PBE0": -5.6, "HISS": -8.0, "HSE06, relaxed": -5.2}, "range_in_decades": 3.9}, "250 °C": {"prefactor_THz": 120.0, "log10_of_the_rate_per_second": {"r²SCAN": 1.1, "HSE06": 0.4, "DD-PBE0": 0.0, "HISS": -1.7, "HSE06, relaxed": 0.3}, "range_in_decades": 2.8}, "400 °C": {"prefactor_THz": 110.0, "log10_of_the_rate_per_second": {"r²SCAN": 3.9, "HSE06": 3.4, "DD-PBE0": 3.1, "HISS": 1.7, "HSE06, relaxed": 3.3}, "range_in_decades": 2.2}}}]}, {"charge": "0", "start": {"vacant_O_site_in_the_perfect_film": {"its_metals_(and_how_many_O_each_has)": "Ga at 1.84 Å (4 O), Ga at 1.88 Å (4 O), Ga at 2.07 Å (5 O)", "Bader_charge_e": -1.31, "electron's_potential_energy_over_the_mean_at_O_eV": 0.05}, "trapped_electrons": {"of_the_highest_filled_level": "Ga with 3 O has 24% (and gains 0.68 e), Ga with 3 O has 18% (and gains 0.51 e)", "closest_of_those_metals": "Ga–Ga at 2.50 Å, against 3.06 in the perfect film"}}, "search": "13 relaxations at neighbouring places, 14 NEBs and 18 saddles", "ionising": "It can give electrons to the conduction band. In r²SCAN the lowest such way found has its top 0.35 eV over the start. That is only an upper bound, and has no rate, since the band lies well over its true edge at this k-point.", "hops": "None with a converged saddle and its electrons trapped all the way was found within about 3.5 eV, which doesn't show that there is none."}], "note_on_the_runs": "A run of rough relaxations has up to four, with the time of all and the steps of the longest.", "run_times": ["rough r²SCAN relaxations of a search, in our DFT code, 11 runs (179 atoms): 54 to 591 s each on 8 vCPUs (AMD EPYC).", "rough r²SCAN bands, with their saddles and descents, in our DFT code, 98 runs (179 atoms): 151 to 2,345 s each on 8 vCPUs (AMD EPYC, AMD EPYC 9755, Intel Xeon).", "a rough r²SCAN saddle and its descents, in our DFT code, 2 runs (179 atoms): 399 to 878 s each on 4 vCPUs (AMD EPYC 9755).", "r²SCAN saddle search and single point, in our DFT code, 4 runs (179 atoms): 276 to 617 s each on 8 vCPUs (AMD EPYC, AMD EPYC 9755).", "single points in HSE06, DD-PBE0, HISS, with the search for lower states, in our DFT code, 5 runs (179 atoms): 40 to 59 s each on one H100.", "HSE06 saddle search and single point, in our DFT code, 3 runs (179 atoms): 35 to 62 s each on one H100.", "r²SCAN relaxation and single point, in our DFT code, 3 runs (179 atoms): 309 to 565 s each on 8 vCPUs (AMD EPYC, Intel Xeon).", "HSE06 relaxation and single point, in our DFT code, 2 runs (179 atoms): 22 to 28 s each on one H100.", "the whole cell's rough r²SCAN force constants, by finite differences, in our DFT code, 5 runs (179 atoms): 212 to 271 s each on one H100.", "single points in HSE06, DD-PBE0, HISS, with the search for lower states, in our DFT code (179 atoms): 42 s on one H200.", "HSE06 relaxation and single point, in our DFT code (179 atoms): 24 s on one H200.", "single points in r²SCAN, HSE06, DD-PBE0, HISS, with the search for lower states, in our DFT code, 2 runs (179 atoms): 40 to 41 s each on one H100."]}